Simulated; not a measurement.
{"series": "Thermal ALD from MoCl5 and SiHCl3 and then H2", "what_changes": "the film or its face", "about": "These values are gathered from the members' own records, and the series may have further members that aren't given here. A pair of members is compared in the methods that have both. The methods disagree on it if two put it in opposite orders, each by more than any stated margin, and it's otherwise too close to tell if one is within that margin. Signs are counted likewise. A percentage is null where the mean size is within the margin. Agreement between methods doesn't show that they're right.", "quantities": [{"quantity": "the width of the film's window of self-limited growth up to 400 °C, in K (25 for each temperature in it)", "methods_and_checks": ["Our own mean-field simulations of thermal ALD on one face of the film, every 25 °C from 50 to 650 °C, with rate constants from plane-wave DFT: rev-vdW-DF2's structures and vibrations, and each functional's single points. Doses are 10 Pa of the precursor for 2 s and 100 Pa of each co-reactant for 10 s. optB88-vdW is close kin to rev-vdW-DF2, and RPBE has no dispersion, which can give a molecule a false barrier to landing. The model has only the film's own surface and buries free carbon only where a quantity says so, so it can miss the decomposition that ends a real window. It assumes that by-products never return, so that an uphill cycle can run, that a dose of Si or B limits itself, and that just one layer of a compound film can react in a cycle, and mixes freely. It also assumes that H and a co-reactant's own species don't crowd the precursor's, though in DFT's layers they do. Many windows rest on that, so a note gives rev-vdW-DF2's value with shared crowding where it differs. Each cycle has its own list of steps, whose choice can change a carbon-bearing precursor's growth hundreds of times, and decide whether there is any. A full layer can jam, since a step's products need their whole size in it, which can give a false lack of growth. Growth can be very sensitive to those sizes: making one residue 7% smaller cut one cycle's a hundredfold, and giving fragments that differ only in H their own sizes, in place of one, moved some onsets by over 200 K, in several functionals alike. Growth counts as the film's where it's near its composition, the precursor doesn't go on depositing with its residues, and no one foreign solid stays favoured, with over one atom a nm² of its foreign elements on the face, through all the doses (in unlimited growth, the precursor's) of the last cycle, or of most of the last ones where they swing. One usually is after some dose, so a real film may be impure. Growth doesn't count as self-limited where a longer dose of the precursor, or of a co-reactant with Al or Zn, was found to raise the deposit steeply, to several layers. All four functionals put every checked deposition from a halide, a carbonyl or RuO4 too far uphill, by about half of its enthalpy's mean size, so a lack of growth, or etching, may be false even where they agree. This model missed our pass mark against published processes (70% of each outcome right, and temperatures within 50 K, better than guessing their median and 75% in order). So did an earlier version, whose cases guided its changes. It ran at its own doses, on flat faces, and is fitted to no case, but wasn't built blind to any. Growth counted, self-limited or not, at any temperature that the paper tried, unless one foreign solid stayed favoured. The figures are rev-vdW-DF2's. Its new cases are too few for a pass. Of 6 processes that grew the metal, it grew it in 3, but all of those are just old cases with one more dose. In 6 that grew an oxide or a nitride, it grew no metal, but nothing else either. For 7 precursors, its temperatures of decomposition were a mean 219 K from the published ones (42% of the absolute temperature; +162 K with its sign), or 120 K (23%; +40 K) if their carbon can become graphite, against 85 K for guessing their median. Many of the published ones are only upper bounds, and one is disputed. On the old cases, which are no test of the changes, it grew the metal in 19 of the 24 that did (RPBE in 4, and rev-vdW-DF2 in 2 if every adsorbate crowds every other), and wrongly in 3 of the 11 that didn't. It was off by 78 K (16%; +58 K) in 18 lowest reported temperatures of growth, against 47 K for guessing, and by 267 K (50%; +255 K) in 8 of decomposition, or 126 K (24%; +37 K) with graphite, against 86 K. Temperatures outside 50 to 650 °C count as those ends, and without graphite 9 of the 15 precursors didn't decompose below 650 °C. Most of the processes that grew the metal burn the ligands of Ru, Rh or Ir, and none confirms the model's growth from a chloride, or of a silicide or an aluminide. The model also missed our pass mark on published processes for Co, Cu, Ni, Pt, W and four nitrides, with no silicide or aluminide among them. They were listed beforehand, but the model was then changed after runs on closely related cycles, and a few weren't calculated. In rev-vdW-DF2 it grew the metal in 13 of 15 that did (7 if every adsorbate crowds every other, and 4 in RPBE), though two of those were only a Cu precursor's own decomposition. The count stayed at 13 until more of nitrogen's steps were added, which made it 14, but that came after these results had been seen, so the gain is no test. It grew the metal in just 2 of 12 more that had been set aside as poorer tests. It grew a conducting nitride in 2 of 10 that did, and only from 450 °C. Of 28 that gave an oxide, another nitride or nothing, it wrongly grew the conductor in 11 (4 with that crowding), and nothing in 14. With O₂ or O₃ as the only co-reactant, all 12 processes of Co, Cu, Ni and W really gave oxides, but it gave the metal in 7. It was off by a mean 122 K (23% of the absolute temperature; +89 K with its sign) in 11 lowest reported temperatures of growth, most of all on the nitrides, against 79 K for guessing their median. In 11 temperatures of decomposition, many only bounds and none on Cu or Ni, it was off by 264 K (51%; +264 K), or 135 K (26%; +84 K) with graphite, against 66 K. Those figures count as 650 °C the 2 that didn't grow below that, and the 7 that didn't decompose (1 with graphite)."], "members": [{"member": "Mo₃Si(110)", "note": "MoCl4 leaves as fast as its vapour pressure in the model allows at 50 °C in optB88-vdW. That rate is an upper bound, and the pressure can be several powers of ten off, so any etching, onset or end of growth there is unsure. At 275 and 375 °C in rev-vdW-DF2 the cycles don't settle, but swing, and their mean is given. Such swings need the model's uniform layer, and may not be real. In rev-vdW-DF2 at 125 to 400 °C a dose converts or removes nearly all of the main solid in the one layer within reach, so with a deeper reach it might go on.", "rev-vdW-DF2": 0.0, "r²SCAN+rVV10": 0.0, "optB88-vdW": 0.0, "RPBE": 0.0}, {"member": "Mo₅Si₃(110)", "note": "Up to 400 °C the film is etched as MoCl4 in only some functionals (400 °C in RPBE), so that may be their error. Near or below the simulated amounts of Cl*, DFT's layers rebuild the face or react, so their saturation is unsure, and a real face may go on reacting.", "rev-vdW-DF2": 0.0, "r²SCAN+rVV10": 0.0, "optB88-vdW": 0.0, "RPBE": 0.0}, {"member": "hexagonal MoSi₂(10-11)", "note": "MoCl4 leaves as fast as its vapour pressure in the model allows at 50 °C in optB88-vdW. That rate is an upper bound, and the pressure can be several powers of ten off, so any etching, onset or end of growth there is unsure. In rev-vdW-DF2 at 225 to 400 °C a dose converts or removes nearly all of the main solid in the one layer within reach, so with a deeper reach it might go on. Near or below the simulated amounts of Cl*, DFT's layers rebuild the face or react, so their saturation is unsure, and a real face may go on reacting.", "rev-vdW-DF2": 0.0, "r²SCAN+rVV10": 0.0, "optB88-vdW": 0.0, "RPBE": 0.0}, {"member": "tetragonal MoSi₂(110)", "note": "With shared crowding, 150 K. At 350 °C rev-vdW-DF2 favours solid MoCl2 after MoCl5, by 0.47 eV an atom. The model keeps such atoms on top, for another dose to remove, so a real film may be less pure, or that solid. MoCl4 leaves as fast as its vapour pressure in the model allows at 50 to 75 °C in optB88-vdW. That rate is an upper bound, and the pressure can be several powers of ten off, so any etching, onset or end of growth there is unsure. Up to 400 °C the film is etched as MoCl4 in only some functionals (350 to 400 °C in RPBE), so that may be their error. In rev-vdW-DF2 at 100 to 400 °C a dose converts or removes nearly all of the main solid in the one layer within reach, so with a deeper reach it might go on.", "rev-vdW-DF2": 125.0, "r²SCAN+rVV10": 0.0, "optB88-vdW": 125.0, "RPBE": 0.0}, {"member": "tetragonal MoSi₂(112)", "note": "In rev-vdW-DF2 at 200 to 400 °C a dose converts or removes nearly all of the main solid in the one layer within reach, so with a deeper reach it might go on. Near or below the simulated amounts of Cl*, DFT's layers rebuild the face or react, so their saturation is unsure, and a real face may go on reacting.", "rev-vdW-DF2": 0.0, "r²SCAN+rVV10": 0.0, "optB88-vdW": 0.0, "RPBE": 0.0}], "agreement": {"margin": 25.0, "all methods but RPBE": {"on_each_member's_sign": {"agree": 0, "disagree": 0, "too_close_to_tell": 5}, "on_each_pair's_order": {"agree": 0, "disagree": 0, "too_close_to_tell": 10}}, "all methods": {"on_each_member's_sign": {"agree": 0, "disagree": 0, "too_close_to_tell": 5}, "on_each_pair's_order": {"agree": 0, "disagree": 0, "too_close_to_tell": 10}}, "r²SCAN+rVV10 against rev-vdW-DF2": {"on_each_member's_sign": {"agree": 0, "disagree": 0, "too_close_to_tell": 5}, "on_each_pair's_order": {"agree": 0, "disagree": 0, "too_close_to_tell": 10}, "mean_difference": -25.0, "mean_absolute_difference_as_percent_of_the_mean_size": null, "mean_absolute_difference_in_changes_between_members_as_percent_of_their_mean_size": 100.0}, "optB88-vdW against rev-vdW-DF2": {"on_each_member's_sign": {"agree": 1, "disagree": 0, "too_close_to_tell": 4}, "on_each_pair's_order": {"agree": 4, "disagree": 0, "too_close_to_tell": 6}, "mean_difference": 0.0, "mean_absolute_difference_as_percent_of_the_mean_size": null, "mean_absolute_difference_in_changes_between_members_as_percent_of_their_mean_size": 0.0}, "RPBE against rev-vdW-DF2": {"on_each_member's_sign": {"agree": 0, "disagree": 0, "too_close_to_tell": 5}, "on_each_pair's_order": {"agree": 0, "disagree": 0, "too_close_to_tell": 10}, "mean_difference": -25.0, "mean_absolute_difference_as_percent_of_the_mean_size": null, "mean_absolute_difference_in_changes_between_members_as_percent_of_their_mean_size": 100.0}}}]}